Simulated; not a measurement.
{"reaction": "RhCl(CO) + NH3 → RhH(NH2)Cl(CO)", "what": "Oxidative addition in the gas: the metal inserts into the N–H bond of NH3.", "about": "One reaction of two uncharged molecules in the gas. The first is a precursor for atomic layer or chemical vapour deposition, a fragment of one or the product of its earlier exchanges, and the other a co-reactant, etchant, by-product or radical that it may meet. Such reactions run where doses overlap, and are only analogues of those on a surface. The reaction was listed by rule, so the same pair may react faster in another way, and its molecules may never have been made. Each is taken as a monomer, though some, such as BH3 and many of Al's, dimerise. Formulas show which atoms are joined, and no multiple bonds.", "method": {"program": "PySCF 2.15.1, in Gaussian basis sets with density fitting. Elements beyond Kr have scalar-relativistic core potentials, and lighter ones no relativity.", "search": "The learned potential OrbMol-v2 searched each molecule's shapes, conformers and spins. It sought the path from random guesses with the bonds half made, and by drawing the free molecules together, and followed each saddle down on both sides. Isomers of one complex are taken to interconvert freely.", "structures": "The lowest few forms of each molecule and the lowest path's saddles were relaxed in ωB97X-D3(BJ), in def2-TZVP with def2-SVP on C and H. So were that path's intermediates, and the reactants' complex and the deepest one where the potential binds them by over 34 kJ/mol, in one whole spin. That functional also gave the harmonic vibrations (by finite differences), the dipoles, the Mayer bond orders and the Hirshfeld charges, whose free atoms are spherical, spin-restricted Hartree–Fock ones.", "energies": "Single points on those structures in def2-TZVPD, with no counterpoise correction. ωB97M-V is the main method, and each molecule has the spin that is lowest in it. Open shells are unrestricted, and so is a singlet saddle, pair's complex or molecule with a partly filled d shell, where ωB97X-D3(BJ) finds that lower. Those states were tested for stability only in that functional, from which the others start. The d⁰ molecules of Cr, Ru and Os were tested too, unless a doubt says otherwise, but are taken as open shells only where all four functionals prefer that by 8 kJ/mol or more, since exact exchange favours it. Other singlet molecules are restricted and untested. r²SCAN has no exact exchange, and usually puts barriers too low. Spin–orbit coupling is left out, but for the levels of free O, OH and halogen atoms, which are from separate first-order PBE0 runs in our DFT code.", "CCSD(T)": "On restricted Hartree–Fock orbitals with a frozen core, in def2-TZVPP, plus MP2's change on going to def2-QZVPP. It isn't extrapolated to a complete basis. Transition metals' outer s and p shells, and the d shells of Ga to Br and In to I, are correlated in these valence bases with no counterpoise correction, which overbinds their saddles and complexes (by up to 26 kJ/mol, or 39%, in a few tests in MP2).", "thermal_terms": "Ideal gases at 1 bar, of rigid rotors with unscaled harmonic vibrations, each in one conformer. The entropy of modes under about 100 cm⁻¹ is damped by Grimme's formula. All the methods share these terms.", "rates": "Transition-state theory from the free reactants over each saddle, with Eckart's tunnelling. That is in series with their meeting, as hard spheres 5 Å across, and with the products' parting, by detailed balance with such a meeting (or for a single product, with its falling apart at kT/h). They're forward rates, in the limit of high pressure, with any complex in a steady state. An error of 10 kJ/mol changes one eightfold at 300 °C. The shared entropies' error can be tenfold too, and isn't in the spread."}, "known_errors": ["Against measurements on small molecules, ωB97M-V missed three of our five marks. Its reaction enthalpies are off by 7 kJ/mol on average (8%) in 27 cases with no transition metal, which passed, and by 20 (24%) in 14 with one, which missed. Its 16 rates of abstraction are off threefold on average, which passed. Its 12 other rates are off twentyfold, and their changes between like cases by 106%, which missed. The worst are its only two of transition metals: Ti(NMe2)4 with NH3 is ten million times too slow, for no known reason, and Fe(CO)4 with H2, which changes spin, 20,000 times too fast. Its 20 activation energies are off by 7 kJ/mol (42%), which missed. In that order CCSD(T), which lacks that Ti case, is off by 6%, 16%, elevenfold, eightfold and 21%. Four more cases have no calculated rate. Nearly all the rates are of silanes and germanes, and none is of Mo, W, Ru, Rh or Ir, nor of an exchange between centres, a silylation, an addition to an oxo or a transfer of O.", "In 47 random cases with a rate, most of them small, a separate search from other random starts gave one over ten times higher in 1 (2%), by 300,000 times, and over ten times lower in 2.", "DFT refines only the potential's lowest saddle for a stage, unless that fails. "], "molecules": {"RhCl(CO)": {"spin": "triplet", "other_spins_over_it_kJ_mol": {"singlet, as one determinant that mixes spins (⟨S²⟩ is 0.80 in ωB97M-V), so the pure spin's gap can be twice this": {"ωB97M-V": 21.3, "PW6B95-D3(BJ)": 18.3, "PBE0-D3(BJ)": 21.6, "r²SCAN-D4": 25.5}}, "charges_e": ["Rh +0.40"], "dipole_D": 4.34, "symmetry_number": 1}, "NH3": {"spin": "singlet", "reacting_bonds": ["N–H 1.01 Å, order 1.00"], "charges_e": ["N -0.33"], "dipole_D": 1.7, "symmetry_number": 3}, "RhH(NH2)Cl(CO)": {"spin": "singlet", "reacting_bonds": ["Rh–N 1.92 Å, order 1.17", "Rh–H 1.51 Å, order 0.95"], "charges_e": ["Rh +0.41"], "dipole_D": 3.81, "symmetry_number": 1}}, "the_parted_bond_in_the_product": "N–H 2.69 Å, order 0.04", "reaction_enthalpy_at_298_K_kJ_mol": {"ωB97M-V": -7.6, "PW6B95-D3(BJ)": -15.5, "PBE0-D3(BJ)": -20.9, "r²SCAN-D4": -65.5, "CCSD(T)": -40.5, "range": "57.9 kJ/mol, 193% of their mean size", "signs": "agree"}, "of_which_zero_point_kJ_mol": 2.9, "reaction_entropy_at_298_K_J_mol_K": -140.8, "ωB97M-V_reaction_free_energy_at_1_bar_kJ_mol": {"100 °C": 44.8, "200 °C": 58.4, "300 °C": 71.9, "400 °C": 85.1}, "paths": [{"whole_spin": "singlet", "tries": 256, "path": "The lowest found. A lower one may exist.", "stages": [{"saddle_between": "the reactants' complex and the product, by descents in DFT", "imaginary_mode_cm-1": "973i", "enthalpy_over_the_free_reactants_at_298_K_kJ_mol": {"ωB97M-V": 44.5, "PW6B95-D3(BJ)": 34.8, "PBE0-D3(BJ)": 26.0, "r²SCAN-D4": -11.4, "CCSD(T)": 4.2, "range": "55.9 kJ/mol, 231% of their mean size", "signs": "differ"}, "of_which_zero_point_kJ_mol": -1.3, "entropy_at_298_K_J_mol_K": -138.9, "parting": ["N–H 1.57 Å, order 0.32"], "forming": ["Rh–N 2.01 Å, order 0.72", "Rh–H 1.55 Å, order 0.63"], "charge_on_the_first_reactants_atoms_e": 0.05, "structure_Å": "Rh 0.00 0.00 0.00; C 1.57 0.86 0.13; O 2.56 1.42 0.21; Cl 0.03 0.19 -2.26; N -0.78 -0.12 1.84; H -0.52 0.64 2.46; H 0.49 -0.80 1.23; H -0.79 -0.96 2.41"}]}, {"whole_spin": "triplet", "tries": 256, "path": "The lowest found. A lower one may exist.", "stages": [{"saddle_between": "the reactants' complex and the product, by descents in DFT", "imaginary_mode_cm-1": "1152i", "enthalpy_over_the_free_reactants_at_298_K_kJ_mol": {"ωB97M-V": 122.3, "PW6B95-D3(BJ)": 117.0, "PBE0-D3(BJ)": 109.6, "r²SCAN-D4": 81.8, "CCSD(T)": 113.9, "range": "40.5 kJ/mol, 37% of their mean size", "signs": "agree"}, "of_which_zero_point_kJ_mol": -8.9, "entropy_at_298_K_J_mol_K": -117.7, "parting": ["N–H 1.57 Å, order 0.38"], "forming": ["Rh–N 2.02 Å, order 0.59", "Rh–H 1.63 Å, order 0.58"], "charge_on_the_first_reactants_atoms_e": -0.02, "spin_on_them": 1.53, "structure_Å": "Rh 0.00 0.00 0.00; C -1.82 0.65 0.00; O -2.88 1.04 0.01; Cl -0.62 -1.58 -1.65; N 1.91 0.09 0.66; H 2.57 0.79 0.35; H 2.19 -0.25 1.57; H 0.71 1.01 1.07"}], "lowest_complexes_found": [{"what": "the reactants' complex", "enthalpy_over_the_free_reactants_at_298_K_kJ_mol": {"ωB97M-V": -85.4, "PW6B95-D3(BJ)": -83.6, "PBE0-D3(BJ)": -88.4, "r²SCAN-D4": -97.7, "range": "14.1 kJ/mol, 16% of their mean size", "signs": "agree"}, "entropy_at_298_K_J_mol_K": -116.0, "parting": ["N–H 1.02 Å, order 0.97"], "forming": ["Rh–N 2.30 Å, order 0.31", "Rh–H 2.66 Å, order 0.00"], "charge_on_the_first_reactants_atoms_e": -0.18, "spin_on_them": 1.9}]}], "rates": {"whole_spin": "singlet", "°C": [100, 200, 300, 400], "log10_rate_constant_cm3_per_molecule_and_s": {"ωB97M-V": [-19.6, -18.1, -17.2, -16.4], "PW6B95-D3(BJ)": [-18.2, -17.1, -16.3, -15.7], "PBE0-D3(BJ)": [-17.0, -16.1, -15.5, -15.0], "r²SCAN-D4": [-12.0, -12.1, -12.2, -12.2], "CCSD(T)": [-14.0, -13.7, -13.5, -13.3], "range": [7.6, 6.0, 5.0, 4.2]}, "ωB97M-V_log10_chance_per_collision": [-10.3, -8.9, -8.0, -7.3], "ωB97M-V_limited_at_300_°C_by": "a saddle", "ωB97M-V_tunnelling_factor_at_the_highest_saddle": [1.9, 1.5, 1.3, 1.2]}, "doubts": ["A single product has to lose its energy in collisions, so at a reactor's low pressure the rate can be far lower, or the product may fall apart in another way.", "Some of these results are doubtful; see the notes after them."], "notes_on_the_results": {"doubts": ["The rate is the singlet path's, which the reactants in their lowest spins can reach only by a change of spin. That crossing wasn't calculated, and can make it far slower.", "The triplet path, which the reactants enter with no crossing, gives a log10 rate constant of -23.2 at 300 °C in ωB97M-V, which is what would remain if they never crossed on the way in."]}, "run_times": ["search over shapes, conformers and spins, with the learned potential OrbMol-v2, 3 runs (4 to 8 atoms): 12 to 28 s each on 4 vCPUs (AMD EPYC, Intel Xeon).", "ωB97X-D3(BJ) relaxations and vibrations, and single points in four functionals, in PySCF, 2 runs (4 to 8 atoms): 345 to 2,143 s each on 16 vCPUs (AMD EPYC, Intel Xeon).", "ωB97X-D3(BJ) relaxations and vibrations, and single points in four functionals, in PySCF (4 atoms): 16 s on 4 vCPUs (AMD EPYC).", "search for a reaction's path, with the learned potential OrbMol-v2, 6 runs (8 atoms): 78 to 306 s each on 16 vCPUs (AMD EPYC, Intel Xeon).", "ωB97X-D3(BJ) saddle search and vibrations, and single points in four functionals, in PySCF, 2 runs (8 atoms): 460 to 869 s each on 8 vCPUs (AMD EPYC).", "CCSD(T) in a triple-zeta basis, and MP2 in that and a quadruple-zeta one, in PySCF, 3 runs (4 to 8 atoms): 414 to 476 s each on 8 vCPUs (AMD EPYC).", "ωB97X-D3(BJ) relaxation of a complex, its vibrations, and single points in four functionals, in PySCF (8 atoms): 731 s on 8 vCPUs (AMD EPYC).", "CCSD(T) in a triple-zeta basis, and MP2 in that and a quadruple-zeta one, in PySCF (8 atoms): 2,211 s on 16 vCPUs (AMD EPYC).", "CCSD(T) in a triple-zeta basis, and MP2 in that and a quadruple-zeta one, in PySCF (4 atoms): 8 s on 4 vCPUs (AMD EPYC)."]}